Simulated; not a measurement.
{"title": "Ordered monolayers of R–NH₂ (R = 1H,1H,2H,2H-perfluorodecyl) on bare Cu₂O(111)", "method": "Plane-wave PAW DFT in VASP 6.6.1, at 0 K with no vibrations. rev-vdW-DF2 relaxed the structures, and r²SCAN+rVV10, optB88-vdW and BEEF-vdW are single points on those. The three vdW-DFs use VASP's recommended PAW datasets at 500 eV, and r²SCAN+rVV10 harder ones at 600 eV. The single points have real-space projectors, a dipole correction and on a metal a finer mesh of k-points than the relaxations. Smearing is Gaussian, of 0.15 eV on a metal and otherwise 0.03, and energies are extrapolated to none. At each density, rigid molecules with extended chains were packed from random starts, the learned potential PET-MAD-S with D3 relaxed and varied the best of those, and DFT relaxed the lowest few. The free molecule is the lowest of up to four conformers, with its chain extended. A second search on the potential began from the lowest arrangements of the heads and their protons that it had found with ethyl tails. Where a layer seemed to lie too high it had a further start, which was built from a like layer with another tail or on a like face, or came from a longer search on the potential.", "known_errors": "This kind of calculation missed our marks against measured monolayers, each of which was compared at its measured density, or else at the one with the lowest energy per molecule. For 33 layers the change of work function was off by 0.5 to 0.6 eV (69 to 87%, by the functional), mostly too negative, which is about as poor as guessing one value. Only 8 of those were measured from a clean face, and there rev-vdW-DF2 was off by 0.4 eV (56%). The tilts of 22 were off by 23° (109%), mostly too large. The thicknesses of 13 were off by 18%, and the densities of 18 by 19%, both mostly too small. The energies are unchecked. A second, harder search of 55 random layers found a packing over 0.1 eV lower for 3 of them, by up to 0.3 eV (16%). It moved their changes of work function, which depend strongly on the packing, by about 0.14 eV (12%) on average, and by up to 1.6 eV. Finer k-points moved 16 layers' energies by at most 0.02 eV (0.3% on average). The layer is a perfect crystal with at most three molecules in its cell, on a flat face. So small a cell can space the heads unevenly, which overstates a layer's crowding. A real layer has disordered chains, domains and pinholes, and may rebuild the face, as thiolates do on Cu, Ag and Au by binding adatoms. The search started from the stated form of the head, with acidic protons free to move, so another form may be lower. No barrier to forming the layer, or to its falling apart, was calculated. The energies leave out the entropy that a gas loses on binding, and any solvent, so they don't by themselves say which density forms. ", "face": {"name": "bare Cu₂O(111)", "made": "The slab was cut from the bulk crystal, with 4 trilayers, of which the lowest 2 are held. Its back is bare and relaxed. It keeps the lattice constants of r²SCAN+rVV10, and was relaxed again in each layer's own cell.", "reference": "In some cells the clean face takes another form, which in rev-vdW-DF2 lowers its energy by 0.13 eV per nm², and changes its work function by -0.13 eV. The energies and changes of work function all count from that form, whose gain per area and vacuum level are from runs in one such cell.", "caveat": "This is the stoichiometric face, whose singly bonded Cu have sunk sideways, 1.6 Å from their sites, and move easily. A face without them may be more stable, and wasn't tried."}, "molecule": {"formula": "C₁₀H₆F₁₇N", "smiles": "NCCC(F)(F)C(F)(F)C(F)(F)C(F)(F)C(F)(F)C(F)(F)C(F)(F)C(F)(F)F", "R": "1H,1H,2H,2H-perfluorodecyl"}, "equation": "R–NH₂ → RNH₂*", "notation": "* marks what is on the face, and a negative energy is downhill from the clean face and the gas. A tilt is from the face's normal, and the thickness runs from the clean face's highest atom to each molecule's highest, both other than H, and is averaged over the cell's molecules. The change of work function is that of the vacuum level over the face, against that under the slab. It leaves out band bending.", "layers": [{"molecules_per_nm²": 3.23, "area_per_molecule_Å²": 31.0, "molecules_in_the_cell": 1, "k_points": "3×3", "energy_of_the_equation_per_molecule_eV": {"rev-vdW-DF2": -2.31, "r²SCAN+rVV10": -2.64, "optB88-vdW": -2.89, "BEEF-vdW": -2.23}, "energy_per_area_in_rev-vdW-DF2_eV_per_nm²": -7.5, "change_of_work_function_eV": {"rev-vdW-DF2": -1.0, "r²SCAN+rVV10": -1.02, "optB88-vdW": -1.01, "BEEF-vdW": -0.95}, "tilt_of_each_tail_degrees": [41], "thickness_Å": 11.9, "gauche_bonds_within_the_cell's_tails": 0, "each_molecule's_bonds_to_the_face_Å": ["N–Cu 1.93"], "packings_relaxed_with_the_potential": 222, "DFT's_other_packings_above_it_eV_per_molecule": [0.05, 0.05, 0.09], "notes_on_the_results": {"doubts": ["One of the face's Cu has moved by 1.5 Å under the layer, and the values include that change of the face."]}}, {"molecules_per_nm²": 2.15, "area_per_molecule_Å²": 46.5, "molecules_in_the_cell": 2, "k_points": "1×3", "energy_of_the_equation_per_molecule_eV": {"rev-vdW-DF2": -2.2, "r²SCAN+rVV10": -2.5, "optB88-vdW": -2.67, "BEEF-vdW": -2.05}, "energy_per_area_in_rev-vdW-DF2_eV_per_nm²": -4.7, "change_of_work_function_eV": {"rev-vdW-DF2": -1.35, "r²SCAN+rVV10": -1.37, "optB88-vdW": -1.36, "BEEF-vdW": -1.3}, "tilt_of_each_tail_degrees": [65, 53], "thickness_Å": 9.0, "gauche_bonds_within_the_cell's_tails": 0, "each_molecule's_bonds_to_the_face_Å": ["N–Cu 1.94", "N–Cu 1.95"], "packings_relaxed_with_the_potential": 236, "DFT's_other_packings_above_it_eV_per_molecule": [0.01, 0.01, 0.11], "notes_on_the_results": {"doubts": ["One of the face's Cu has moved by 1.1 Å under the layer, and the values include that change of the face."]}}, {"molecules_per_nm²": 1.61, "area_per_molecule_Å²": 62.0, "molecules_in_the_cell": 1, "k_points": "2×3", "energy_of_the_equation_per_molecule_eV": {"rev-vdW-DF2": -2.39, "r²SCAN+rVV10": -2.72, "optB88-vdW": -2.88, "BEEF-vdW": -2.19}, "energy_per_area_in_rev-vdW-DF2_eV_per_nm²": -3.9, "change_of_work_function_eV": {"rev-vdW-DF2": -0.96, "r²SCAN+rVV10": -0.98, "optB88-vdW": -0.97, "BEEF-vdW": -0.92}, "tilt_of_each_tail_degrees": [71], "thickness_Å": 7.2, "gauche_bonds_within_the_cell's_tails": 0, "each_molecule's_bonds_to_the_face_Å": ["N–Cu 1.93"], "packings_relaxed_with_the_potential": 236, "DFT's_other_packings_above_it_eV_per_molecule": [0.06, 0.06], "notes_on_the_results": {"doubts": ["One of the face's Cu has moved by 0.9 Å under the layer, and the values include that change of the face."]}}], "between_the_densities": {"molecules_per_nm²_with_the_lowest_energy_per_molecule": {"rev-vdW-DF2": 1.61, "r²SCAN+rVV10": 1.61, "optB88-vdW": 3.23, "BEEF-vdW": 3.23}, "one_density_is_within_0.05_eV_of_the_lowest_in_every_method": true, "energy_of_each_added_molecule_eV": {"from 1.61 to 2.15 per nm²": {"rev-vdW-DF2": -1.6, "r²SCAN+rVV10": -1.8, "optB88-vdW": -2.0, "BEEF-vdW": -1.6}, "from 2.15 to 3.23 per nm²": {"rev-vdW-DF2": -2.5, "r²SCAN+rVV10": -2.9, "optB88-vdW": -3.3, "BEEF-vdW": -2.6}}, "note": "An added molecule's energy is a small difference between two layers, which magnifies their errors several times."}, "structure_of_one_layer": {"molecules_per_nm²": 3.23, "cell_Å": [[2.991, -5.181, 0.0], [2.991, 5.181, 0.0], [0.0, 0.0, 42.0]], "atoms_Å": ["O 3.50 1.74 1.00 held", "Cu 0.98 -0.50 2.22 held", "Cu 2.12 2.66 1.72 held", "Cu 1.95 -2.58 1.63 held", "Cu 3.38 0.08 1.69 held", "O 3.50 -1.71 2.11 held", "O 2.84 -4.79 3.47 held", "Cu 3.04 -1.50 3.91 held", "Cu 4.33 1.22 4.16 held", "Cu 1.33 1.23 4.21 held", "Cu 2.77 3.87 4.25 held", "O 2.84 2.11 4.84 held", "O 2.77 -1.35 5.77", "Cu 2.77 2.10 6.68", "Cu 1.28 -0.49 6.51", "Cu 4.26 -0.49 6.52", "Cu 2.77 -3.06 6.52", "O 5.77 0.38 7.21", "O 2.69 2.10 8.54", "Cu 2.69 5.56 9.08", "Cu 4.10 -2.21 8.99", "Cu 4.24 3.01 9.02", "Cu 2.63 0.29 8.97", "O 2.70 -1.35 9.82", "N 2.23 5.48 10.95", "C 3.17 4.93 11.96", "C 4.17 6.00 12.41", "C 5.03 5.48 13.54", "F 5.90 4.50 13.08", "F 4.24 4.88 14.50", "C 5.89 6.57 14.26", "F 6.86 6.98 13.38", "F 5.08 7.63 14.53", "C 6.57 6.11 15.60", "F 5.59 5.74 16.48", "F 7.36 5.02 15.32", "C 7.46 7.20 16.31", "F 8.47 7.54 15.47", "F 6.68 8.29 16.55", "C 8.08 6.73 17.68", "F 8.87 5.65 17.45", "F 7.07 6.37 18.52", "C 8.94 7.83 18.41", "F 8.16 8.92 18.66", "F 9.96 8.20 17.58", "C 9.56 7.37 19.77", "F 8.56 6.97 20.62", "F 10.39 6.31 19.55", "C 10.40 8.46 20.53", "F 9.62 9.50 20.90", "F 10.93 7.89 21.64", "F 11.41 8.92 19.75", "H 1.93 6.43 11.24", "H 1.37 4.91 10.94", "H 3.71 4.08 11.51", "H 2.60 4.57 12.84", "H 4.81 6.31 11.57", "H 3.63 6.90 12.78"]}, "run_times": ["rev-vdW-DF2 relaxation of a molecule in VASP, with the learned potential PET-MAD-S choosing the steps, 2 runs (34 atoms): 573 to 950 s each on 32 vCPUs (AMD EPYC, Intel Xeon).", "single points of a molecule in VASP, in rev-vdW-DF2, optB88-vdW, BEEF-vdW (34 atoms): 1,063 s on 32 vCPUs (AMD EPYC).", "single points of a molecule in VASP, in r²SCAN+rVV10 (34 atoms): 461 s on 32 vCPUs (AMD EPYC).", "search over packings with the learned potential PET-MAD-S and D3, 14 runs (34 to 82 atoms): 122 to 739 s each on 16 vCPUs (AMD EPYC, Intel Xeon).", "rev-vdW-DF2 relaxation in VASP, with the learned potential PET-MAD-S choosing the steps, 14 runs (58 to 140 atoms): 585 to 10,039 s each on 32 vCPUs (AMD EPYC, Intel Xeon).", "rev-vdW-DF2 relaxation in VASP, with the learned potential PET-MAD-S choosing the steps, 4 runs (24 to 48 atoms): 808 to 3,620 s each on 16 vCPUs (AMD EPYC).", "single points in VASP, in rev-vdW-DF2, optB88-vdW, BEEF-vdW, 4 runs (58 to 140 atoms): 375 to 3,079 s each on 32 vCPUs (AMD EPYC, Intel Xeon).", "single points in VASP, in r²SCAN+rVV10, 6 runs (24 to 140 atoms): 332 to 2,919 s each on 32 vCPUs (AMD EPYC, Intel Xeon).", "single points in VASP, in rev-vdW-DF2, with spin, 3 runs (58 to 140 atoms): 599 to 2,302 s each on 32 vCPUs (AMD EPYC, Intel Xeon).", "single points in VASP, in rev-vdW-DF2, optB88-vdW, BEEF-vdW, 2 runs (24 to 48 atoms): 1,032 to 1,972 s each on 16 vCPUs (AMD EPYC).", "search over packings with the learned potential PET-MAD-S and D3, 7 runs (92 to 140 atoms): 302 to 978 s each on 32 vCPUs (AMD EPYC, Intel Xeon)."]}